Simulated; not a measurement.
{"series": "Adsorption of WF6 on AlN(10-10)", "what_changes": "how the surface is ended", "about": "These values are gathered from the members' own records, and the series may have further members that aren't given here. A pair of members is compared in the methods that have both. The methods disagree on it if two put it in opposite orders, each by more than any stated margin, and it's otherwise too close to tell if one is within that margin. Signs are counted likewise. A percentage is null where the mean size is within the margin. Agreement between methods doesn't show that they're right.", "quantities": [{"quantity": "adsorption energy, in eV", "methods_and_checks": ["Plane-wave PAW DFT, with one adsorbate in a periodic slab's cell. A learned potential proposed the poses, r²SCAN+rVV10 relaxed the best, and the other functionals took its lowest structure, which they relaxed again on metals and left as it was elsewhere, so another form may be lower in them. Each value is for the lowest structure found in which the adsorbate stays whole, counted from the clean slab and the free adsorbate, and is negative for binding. A member that reacted in every start, or in effect in its lowest structure, is missing. Reactions weren't searched for and no barrier was calculated, so a member with no remark on a lower product may be only metastable too. Members can also differ in their cell, as each one's coverage shows, and unlike surfaces in their slab's thickness and in how fully they're ended."], "members": [{"member": "bare AlN(10-10)", "note": "1.1 per nm²; W bonded to the surface's N at 1.86 Å, with 2 W–F bonds much stretched; the search also met a lower product of a reaction, at -6.84 eV in r²SCAN+rVV10; its class is unchecked against measurements; its own record has a doubt", "r²SCAN+rVV10": -4.04, "rev-vdW-DF2": -3.51, "RPBE-D3": -3.26, "HSE06-D3": -4.01, "ωB97M-V": -4.04}, {"member": "AlN(10-10), with one F on each top Al and one H on each top N", "note": "1.1 per nm²; no bond to the surface; its class is unchecked against measurements", "r²SCAN+rVV10": -0.48, "rev-vdW-DF2": -0.34, "RPBE-D3": -0.41, "HSE06-D3": -0.51, "ωB97M-V": -0.45}, {"member": "AlN(10-10), with one NH₂ on each top Al and one H on each top N", "note": "1.1 per nm²; W bonded to the surface's N at 1.95 Å, hydrogen-bonded, with 1 N–H bond of the slab opened; the search also met a lower product of a reaction, at -1.95 eV in r²SCAN+rVV10; its class is unchecked against measurements", "r²SCAN+rVV10": -1.36, "rev-vdW-DF2": -1.02, "RPBE-D3": -0.91, "HSE06-D3": -1.38, "ωB97M-V": -1.3}, {"member": "AlN(10-10), with one OH on each top Al and one H on each top N", "note": "1.1 per nm²; W bonded to the surface's O at 1.81 Å, hydrogen-bonded, with 1 W–F bond much stretched, with 1 O–H bond of the slab opened; counted from a metastable form of the clean slab; the search also met a lower product of a reaction, at -1.51 eV in r²SCAN+rVV10; its class is unchecked against measurements; its own record has a doubt", "r²SCAN+rVV10": -1.37, "rev-vdW-DF2": -1.01, "RPBE-D3": -0.65, "HSE06-D3": -1.32, "ωB97M-V": -1.3}], "agreement": {"margin": 0.05, "all methods": {"on_each_member's_sign": {"agree": 4, "disagree": 0}, "on_each_pair's_order": {"agree": 5, "disagree": 0, "too_close_to_tell": 1}}, "rev-vdW-DF2 against r²SCAN+rVV10": {"on_each_member's_sign": {"agree": 4, "disagree": 0}, "on_each_pair's_order": {"agree": 5, "disagree": 0, "too_close_to_tell": 1}, "mean_difference": 0.343, "mean_absolute_difference_as_percent_of_the_mean_size": 18.9, "mean_absolute_difference_in_changes_between_members_as_percent_of_their_mean_size": 11.1}, "RPBE-D3 against r²SCAN+rVV10": {"on_each_member's_sign": {"agree": 4, "disagree": 0}, "on_each_pair's_order": {"agree": 5, "disagree": 0, "too_close_to_tell": 1}, "mean_difference": 0.505, "mean_absolute_difference_as_percent_of_the_mean_size": 27.9, "mean_absolute_difference_in_changes_between_members_as_percent_of_their_mean_size": 22.5}, "HSE06-D3 against r²SCAN+rVV10": {"on_each_member's_sign": {"agree": 4, "disagree": 0}, "on_each_pair's_order": {"agree": 5, "disagree": 0, "too_close_to_tell": 1}, "mean_difference": 0.0075, "mean_absolute_difference_as_percent_of_the_mean_size": 1.8, "mean_absolute_difference_in_changes_between_members_as_percent_of_their_mean_size": 2.7}, "ωB97M-V against r²SCAN+rVV10": {"on_each_member's_sign": {"agree": 4, "disagree": 0}, "on_each_pair's_order": {"agree": 5, "disagree": 0, "too_close_to_tell": 1}, "mean_difference": 0.04, "mean_absolute_difference_as_percent_of_the_mean_size": 2.2, "mean_absolute_difference_in_changes_between_members_as_percent_of_their_mean_size": 2.2}}}]}